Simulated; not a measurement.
{"title": "Ordered monolayers of R–SO₃H (R = octadecyl) on bare monoclinic ZrO₂(-111)", "method": "Plane-wave PAW DFT in VASP 6.6.1, at 0 K with no vibrations. rev-vdW-DF2 relaxed the structures, and r²SCAN+rVV10, optB88-vdW and BEEF-vdW are single points on those. The three vdW-DFs use VASP's recommended PAW datasets at 500 eV, and r²SCAN+rVV10 harder ones at 600 eV. The single points have real-space projectors, a dipole correction and on a metal a finer mesh of k-points than the relaxations. Smearing is Gaussian, of 0.15 eV on a metal and otherwise 0.03, and energies are extrapolated to none. At each density, rigid molecules with extended chains were packed from random starts, the learned potential PET-MAD-S with D3 relaxed and varied the best of those, and DFT relaxed the lowest few. The free molecule is the lowest of up to four conformers, with its chain extended. A second search on the potential began from the lowest arrangements of the heads and their protons that it had found with ethyl tails.", "known_errors": "This kind of calculation missed our marks against measured monolayers, each of which was compared at its measured density, or else at the one with the lowest energy per molecule. For 33 layers the change of work function was off by 0.5 to 0.6 eV (69 to 87%, by the functional), mostly too negative, which is about as poor as guessing one value. Only 8 of those were measured from a clean face, and there rev-vdW-DF2 was off by 0.4 eV (56%). The tilts of 22 were off by 23° (109%), mostly too large. The thicknesses of 13 were off by 18%, and the densities of 18 by 19%, both mostly too small. The energies are unchecked. A second, harder search of 55 random layers found a packing over 0.1 eV lower for 3 of them, by up to 0.3 eV (16%). It moved their changes of work function, which depend strongly on the packing, by about 0.14 eV (12%) on average, and by up to 1.6 eV. Finer k-points moved 16 layers' energies by at most 0.02 eV (0.3% on average). The layer is a perfect crystal with at most three molecules in its cell, on a flat face. So small a cell can space the heads unevenly, which overstates a layer's crowding. A real layer has disordered chains, domains and pinholes, and may rebuild the face, as thiolates do on Cu, Ag and Au by binding adatoms. The search started from the stated form of the head, with acidic protons free to move, so another form may be lower. No barrier to forming the layer, or to its falling apart, was calculated. The energies leave out the entropy that a gas loses on binding, and any solvent, so they don't by themselves say which density forms. ", "face": {"name": "bare monoclinic ZrO₂(-111)", "made": "The slab was cut from the bulk crystal, with 3 trilayers, of which the lowest is held. Its back is bare and relaxed. It keeps the lattice constants of r²SCAN+rVV10, and was relaxed again in each layer's own cell."}, "molecule": {"formula": "C₁₈H₃₈O₃S", "smiles": "OS(=O)(=O)CCCCCCCCCCCCCCCCCC", "R": "octadecyl"}, "equation": "R–SO₃H → RSO₃* + H*", "notation": "* marks what is on the face, and a negative energy is downhill from the clean face and the gas. The H* is on one of the face's anions. A tilt is from the face's normal, and the thickness runs from the clean face's highest atom to each molecule's highest, both other than H, and is averaged over the cell's molecules. The change of work function is that of the vacuum level over the face, against that under the slab. It leaves out band bending.", "layers": [{"molecules_per_nm²": 4.51, "area_per_molecule_Å²": 22.2, "molecules_in_the_cell": 2, "k_points": "3×3", "energy_of_the_equation_per_molecule_eV": {"rev-vdW-DF2": -3.62, "r²SCAN+rVV10": -3.95, "optB88-vdW": -4.39, "BEEF-vdW": -2.65}, "energy_per_area_in_rev-vdW-DF2_eV_per_nm²": -16.3, "change_of_work_function_eV": {"rev-vdW-DF2": -0.4, "r²SCAN+rVV10": -0.31, "optB88-vdW": -0.39, "BEEF-vdW": -0.27}, "tilt_of_each_tail_degrees": [41, 41], "thickness_Å": 20.0, "gauche_bonds_within_the_cell's_tails": 0, "each_molecule's_bonds_to_the_face_Å": ["O–Zr 2.10", "O–Zr 2.19, O–Zr 2.33"], "packings_relaxed_with_the_potential": 476, "DFT's_other_packings_above_it_eV_per_molecule": [0.12, 0.17]}, {"molecules_per_nm²": 2.25, "area_per_molecule_Å²": 44.3, "molecules_in_the_cell": 1, "k_points": "3×3", "energy_of_the_equation_per_molecule_eV": {"rev-vdW-DF2": -4.39, "r²SCAN+rVV10": -4.72, "optB88-vdW": -5.14, "BEEF-vdW": -3.68}, "energy_per_area_in_rev-vdW-DF2_eV_per_nm²": -9.9, "change_of_work_function_eV": {"rev-vdW-DF2": -1.05, "r²SCAN+rVV10": -1.03, "optB88-vdW": -1.05, "BEEF-vdW": -0.97}, "tilt_of_each_tail_degrees": [67], "thickness_Å": 10.9, "gauche_bonds_within_the_cell's_tails": 0, "each_molecule's_bonds_to_the_face_Å": ["O–Zr 2.24, O–Zr 2.26"], "packings_relaxed_with_the_potential": 236, "DFT's_other_packings_above_it_eV_per_molecule": [0.06, 0.08]}], "between_the_densities": {"molecules_per_nm²_with_the_lowest_energy_per_molecule": {"rev-vdW-DF2": 2.25, "r²SCAN+rVV10": 2.25, "optB88-vdW": 2.25, "BEEF-vdW": 2.25}, "one_density_is_within_0.05_eV_of_the_lowest_in_every_method": true, "energy_of_each_added_molecule_eV": {"from 2.25 to 4.51 per nm²": {"rev-vdW-DF2": -2.9, "r²SCAN+rVV10": -3.2, "optB88-vdW": -3.6, "BEEF-vdW": -1.6}}, "note": "An added molecule's energy is a small difference between two layers, which magnifies their errors several times."}, "structure_of_one_layer": {"molecules_per_nm²": 4.51, "cell_Å": [[6.32, 3.705, 0.0], [-5.65, 3.705, 0.0], [0.0, 0.0, 54.0]], "atoms_Å": ["O -3.97 3.23 1.00 held", "O 5.03 4.15 1.45 held", "O -1.21 4.24 1.54 held", "Zr -2.44 2.35 1.90 held", "O 2.58 4.36 1.93 held", "Zr 3.83 2.60 2.15 held", "Zr 0.66 3.83 2.43 held", "O 1.80 2.03 2.14 held", "Zr 0.59 0.35 2.43 held", "O 0.23 5.85 2.95 held", "O -0.56 2.26 3.15 held", "O -3.38 3.10 3.50 held", "O 3.76 2.94 4.14", "O 1.04 3.89 4.53", "O 0.26 0.31 4.75", "Zr -0.11 5.78 5.08", "O -1.39 4.17 5.30", "Zr -0.27 2.30 5.33", "Zr -3.36 3.55 5.51", "O -2.23 1.72 5.53", "Zr 2.82 3.86 5.77", "O 1.82 1.86 6.13", "O 1.65 5.68 6.30", "O 4.56 3.00 6.64", "O -0.31 2.63 7.40", "O -3.04 3.50 7.75", "O 2.51 3.80 7.90", "Zr 1.46 1.72 8.25", "O 0.21 0.14 8.59", "Zr 1.96 5.72 8.54", "Zr 4.51 3.23 8.69", "O 0.01 5.15 8.55", "Zr -1.25 3.63 9.01", "O -2.32 1.57 9.50", "O -2.39 5.43 9.26", "O 0.58 2.80 9.81", "O -1.60 3.71 11.07", "S -1.57 3.30 12.53", "O -2.38 2.10 12.70", "O -0.20 3.22 13.02", "C -2.37 4.69 13.29", "C -2.48 4.63 14.81", "C -3.22 5.87 15.30", "C -3.38 5.96 16.81", "C -4.10 7.24 17.23", "C -4.29 7.38 18.73", "C -5.00 8.68 19.12", "C -5.20 8.83 20.63", "C -5.92 10.11 21.02", "C -6.12 10.26 22.53", "C -6.85 11.54 22.93", "C -7.05 11.69 24.43", "C -7.78 12.97 24.83", "C -7.97 13.13 26.34", "C -8.69 14.42 26.73", "C -8.88 14.60 28.23", "C -9.60 15.90 28.60", "C -9.77 16.11 30.10", "H -3.37 4.75 12.82", "H -1.81 5.58 12.95", "H -1.47 4.57 15.26", "H -3.01 3.71 15.11", "H -4.22 5.90 14.82", "H -2.70 6.77 14.93", "H -3.93 5.08 17.19", "H -2.38 5.91 17.29", "H -3.54 8.11 16.84", "H -5.09 7.28 16.72", "H -4.85 6.52 19.12", "H -3.30 7.34 19.23", "H -5.99 8.72 18.62", "H -4.43 9.54 18.73", "H -4.21 8.80 21.13", "H -5.76 7.96 21.02", "H -6.91 10.15 20.52", "H -5.36 10.99 20.63", "H -6.67 9.39 22.91", "H -5.13 10.23 23.03", "H -7.84 11.57 22.42", "H -6.30 12.42 22.54", "H -7.60 10.82 24.82", "H -6.06 11.66 24.93", "H -8.77 13.00 24.33", "H -7.23 13.85 24.43", "H -8.53 12.26 26.73", "H -6.98 13.10 26.83", "H -9.68 14.45 26.23", "H -8.14 15.29 26.32", "H -7.89 14.58 28.73", "H -9.44 13.74 28.64", "H -9.04 16.76 28.17", "H -10.59 15.91 28.11", "H -8.79 16.15 30.61", "H -10.34 15.29 30.56", "H -10.29 17.05 30.32", "O 1.67 5.79 10.71", "S 0.85 6.80 11.47", "O 1.48 8.11 11.43", "O -0.55 6.79 10.94", "C 0.82 6.28 13.18", "C 0.12 7.36 14.00", "C 0.15 7.22 15.53", "C -0.54 8.45 16.14", "C -0.65 8.49 17.67", "C -1.36 9.77 18.14", "C -1.54 9.90 19.65", "C -2.26 11.19 20.06", "C -2.46 11.34 21.57", "C -3.20 12.63 21.96", "C -3.40 12.79 23.46", "C -4.13 14.08 23.85", "C -4.33 14.24 25.36", "C -5.06 15.53 25.75", "C -5.24 15.69 27.26", "C -5.96 16.98 27.66", "C -6.14 17.14 29.17", "C -6.86 18.43 29.57", "H 1.90 6.18 13.42", "H 0.37 5.28 13.22", "H -0.94 7.44 13.67", "H 0.56 8.34 13.74", "H 1.20 7.15 15.88", "H -0.35 6.29 15.86", "H -0.01 9.35 15.79", "H -1.55 8.53 15.71", "H -1.19 7.61 18.04", "H 0.36 8.44 18.12", "H -0.80 10.65 17.76", "H -2.35 9.83 17.65", "H -0.55 9.86 20.15", "H -2.10 9.03 20.03", "H -3.25 11.23 19.56", "H -1.70 12.06 19.67", "H -1.48 11.32 22.07", "H -3.02 10.47 21.96", "H -2.64 13.50 21.56", "H -4.18 12.66 21.45", "H -2.41 12.77 23.97", "H -3.96 11.92 23.86", "H -3.57 14.95 23.46", "H -5.12 14.11 23.35", "H -3.34 14.21 25.86", "H -4.89 13.37 25.75", "H -4.50 16.40 25.36", "H -6.05 15.56 25.26", "H -4.25 15.66 27.76", "H -5.80 14.82 27.66", "H -6.96 17.01 27.17", "H -5.41 17.85 27.26", "H -6.69 16.27 29.57", "H -5.14 17.11 29.65", "H -7.87 18.47 29.12", "H -6.32 19.32 29.21", "H -6.97 18.51 30.66", "H 0.64 2.41 10.72", "H -2.37 1.55 10.49"]}, "run_times": ["rev-vdW-DF2 relaxation of a molecule in VASP, with the learned potential PET-MAD-S choosing the steps, 3 runs (60 atoms): 833 to 1,070 s each on 32 vCPUs (AMD EPYC).", "single points of a molecule in VASP, in rev-vdW-DF2, optB88-vdW, BEEF-vdW (60 atoms): 626 s on 32 vCPUs (AMD EPYC).", "single points of a molecule in VASP, in r²SCAN+rVV10 (60 atoms): 760 s on 32 vCPUs (AMD EPYC).", "search over packings with the learned potential PET-MAD-S and D3, 6 runs (60 to 156 atoms): 630 to 1,871 s each on 32 vCPUs (AMD EPYC, Intel Xeon).", "rev-vdW-DF2 relaxation in VASP, with the learned potential PET-MAD-S choosing the steps, 6 runs (96 to 156 atoms): 745 to 5,432 s each on 32 vCPUs (AMD EPYC).", "rev-vdW-DF2 relaxation in VASP, with the learned potential PET-MAD-S choosing the steps, 3 runs (36 atoms): 942 to 1,502 s each on 16 vCPUs (AMD EPYC, Intel Xeon).", "single points in VASP, in rev-vdW-DF2, optB88-vdW, BEEF-vdW, 2 runs (96 to 156 atoms): 820 to 1,558 s each on 32 vCPUs (AMD EPYC).", "single points in VASP, in r²SCAN+rVV10, 3 runs (36 to 156 atoms): 782 to 2,076 s each on 32 vCPUs (AMD EPYC).", "single points in VASP, in rev-vdW-DF2, with spin, 2 runs (96 to 156 atoms): 718 to 1,261 s each on 32 vCPUs (AMD EPYC).", "single points in VASP, in rev-vdW-DF2, optB88-vdW, BEEF-vdW (36 atoms): 711 s on 16 vCPUs (AMD EPYC).", "search over packings with the learned potential PET-MAD-S and D3, 6 runs (48 to 96 atoms): 220 to 547 s each on 16 vCPUs (AMD EPYC, Intel Xeon)."]}